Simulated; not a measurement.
{"formula": "La3Ir2In4", "space_group": "P-6", "property": "plasma frequency and Fermi velocity", "method": {"name": "r²SCAN", "program": "The DFT code and BoltzTraP2 26.3.1", "known_error": "In our tests on 28 metals, its plasma frequencies missed the measured ones by 13% in the median and were mostly too high, most of all in the magnets Fe and FeSn, at 1.7 and 2.6 times the measured."}, "notes": ["BoltzTraP2 interpolated the bands from 126 irreducible k-points. The sums over the Fermi surface are at 300 K, without spin–orbit coupling. The plasma frequency is Drude's, unscreened. All electrons are taken to have one mean free path λ, which isn't calculated. Correlations that make electrons heavier are left out."], "values": {"plasma_frequency_eV": 2.75, "rms_fermi_velocity_1e5_m_per_s": 3.75, "resistivity_times_mean_free_path_1e-16_ohm_m2": 25.6, "lowest_plasma_frequency_eV": 2.17, "highest_plasma_frequency_eV": 3.65, "resistivity_times_mean_free_path_along_best_axis_1e-16_ohm_m2": 14.7, "resistivity_times_mean_free_path_along_worst_axis_1e-16_ohm_m2": 40.8}, "structure": {"cell": {"a": 7.912, "c": 4.144}, "sites": [["La", "3j", 0.0323, 0.4195, 0], ["Ir", "1a", 0, 0, 0], ["Ir", "1d", "1/3", "2/3", 0.5], ["In", "1f", "2/3", "1/3", 0.5], ["In", "3k", -0.0008, 0.7587, 0.5]], "relaxed_in": "r²SCAN", "starting_structure": "a guess, made by putting other elements into another crystal's structure, and relaxing or resizing it with learned potentials"}, "ground_state": {"method": "r²SCAN", "program": "dft", "energy_above_hull_meV_per_atom": 1, "magnetic_order": "none"}, "notes_on_the_results": {"notes": ["The plasma frequency is 2.17 eV in the ab plane and 3.65 along c, with a root mean square of 2.75. On their own k-mesh, these sums have 0.51 states per eV and atom at the Fermi level.", "The resistivity times λ is 40.8 × 10⁻¹⁶ Ω m² in the ab plane and 14.7 along c, with a harmonic mean of 25.6."]}, "run_times": {"this_property": ["r²SCAN single point with band energies (9 atoms, 250 k-points, bands at 48 k-points): 24 s on 4 vCPUs (AMD EPYC).", "r²SCAN single point with band energies, 2 runs (9 atoms, 250 k-points): 16 s (bands at 126 k-points) and 29 s (bands at 320 k-points) on 16 vCPUs (AMD EPYC).", "BoltzTraP2, band interpolation and Boltzmann transport, 2 runs (9 atoms, 6 bands): 3 s (48 irreducible k-points) and 3 s (126 irreducible k-points) on 4 vCPUs (AMD EPYC).", "Together these used 14 vCPU-minutes."]}}